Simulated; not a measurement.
{"property": "how strain changes a point defect's energies", "host": "rutile GeO2", "formula": "GeO2", "defect": "As on a site of Ge paired with an interstitial H", "symbol": "As_Ge–H_i", "method": "Plane-wave PAW DFT, in a supercell of 144 sites with one k-point away from Γ, Gaussian smearing of 0.01 eV and no symmetry, at 0 K and without vibrations, dispersion or spin–orbit coupling. Each charge starts from its own lowest site, structure and spin, which a search of many sites, rebonded shapes and random moves had found in r²SCAN and HSE06, without strain and with an older build. HSE06 relaxed the atoms to 0.005 eV/Å without strain, and to 0.01 at each strain of the series. DD-r²SCAN and r²SCAN each moved the atoms again, without strain. Each method has its own lattice and elastic constants, and its cutoff's middle is 510 eV in HSE06, 570 eV in DD-r²SCAN and 570 eV in r²SCAN. DD-r²SCAN is a dielectric-dependent global hybrid on r²SCAN, whose 24.9% of exact exchange is the inverse of r²SCAN's optical permittivity. G₀W₀ gives only the slope of the host's gap, on r²SCAN's orbitals and lattice and among 4×4×4 k-points, and warned that its gap or screening isn't converged. Each relaxed cell was searched for lower electronic states. A strained one starts from the unstrained structure and magnetic order, so another form may come lower under strain. Dipoles come from the stress less the perfect supercell's, averaged over the defect's own symmetry. Charged formation energies have Kumagai and Oba's correction, with r²SCAN's static permittivity and its slope in the strain. Their dipoles take the band edge's own slope, in place of the program's estimated offset.", "known_error": "Against measurements, and as a share of their mean size, HSE06 missed the volumes of 12 dopants in Si, Ge, GaAs and diamond by 20% on average, the pressure shifts of 16 levels in Si, Ge, GaAs and InP by 19%, and the traceless dipoles of 6 defects in Si and diamond by 26%, with every clear sign right. Most of those levels' shifts are largely the band's own. No other host was checked, and so no oxide or nitride.", "definitions": "Strain and stress are positive in tension. The conventional cell's a lies along x and its b in the plane of x and y, and tensors are listed as xx, yy, zz, yz, xz and xy. The elastic dipole is minus the formation energy's slope in the strain, with the atoms' chemical potentials fixed. The relaxation volume is that energy's slope in the pressure, where 1 Å³ is 6.24 meV/GPa. It's the crystal's change of volume at a fixed number of sites. An atom's listed neighbours are only its nearest, and may leave out bonds that are over about a tenth longer. A charged defect's values depend on where its electrons go, and have the Fermi level tied to the valence band's top unless they name the conduction band. Where a strain splits either edge, dipoles and slopes take its mean, while the series takes the highest valence state and the lowest conduction one. Under biaxial strain the crystal is a film on the named plane with a free face, and under uniaxial stress a bar along the named direction with free sides, both by linear elasticity. Slopes are for the printed orientation under each equivalent plane or direction. The series takes at each sign the one that lowers the energy most, as if the defect could turn. Each charge is oriented and turned by itself, so the difference of two charges' printed slopes needn't be a level's. The values hold only for the printed form and its copies under the host's symmetry. Any form on an unlike site or along an unlike bond wasn't strained, though it can lie close in energy and have slopes of the other sign.", "notes": ["At the charge +2: In the search this pair lay above its separated parts at every Fermi level, so it isn't bound, and would last only while they can't move."], "host_crystal": {"space_group": "P4_2/mnm", "a_b_c_Å": {"HSE06": [4.408, 4.408, 2.861], "DD-r²SCAN": [4.369, 4.369, 2.844], "r²SCAN": [4.412, 4.412, 2.87]}, "volume_per_atom_Å3": {"HSE06": 9.27, "DD-r²SCAN": 9.05, "r²SCAN": 9.31}, "bulk_modulus_GPa": {"HSE06": 244, "DD-r²SCAN": 274, "r²SCAN": 241}, "elastic_constants_in_HSE06_GPa": {"C11": 330, "C12": 179, "C13": 183, "C33": 603, "C44": 158, "C66": 261}, "band_gap_eV": {"HSE06": 3.85, "DD-r²SCAN": 5.43, "r²SCAN": 2.5}, "gap_under_pressure_meV_per_GPa": {"HSE06": 52.8, "DD-r²SCAN": 52.1, "r²SCAN": 51.4, "G₀W₀": 64.3}, "dipole_to_add_per_unit_charge_for_the_conduction_band_in_HSE06_eV": [11.6, 11.6, 20.1, 0.0, 0.0, 0.0]}, "states": [{"charge": 2, "net_spin_μB": 0, "structure_in_HSE06": {"point_group_within_0.1_Å": "m", "in_words": "One As has 6 O at 1.80 to 1.89 Å, and lies on a site of Ge, which in the perfect crystal has 6 neighbours at a mean 1.89 Å. One H lies between the sites, with 1 O at 0.98 Å.", "nearest_atoms_Å": ["H 1.22 -0.21 0.00", "As -1.22 0.21 0.00", "O 1.81 -1.00 0.00", "O -2.00 1.06 -1.39", "O -2.00 1.06 1.39", "O -2.49 -1.09 0.00", "O -0.34 -0.64 1.38", "O -0.34 -0.64 -1.38", "O 0.20 1.46 0.00"]}, "Bader_charges_and_volumes_in_HSE06": "As +2.99 e and 5.7 Å³; H +0.64 e and 1.2 Å³; the perfect host's Ge +2.64 e and 5.9 Å³; the perfect host's O -1.32 e and 11.0 Å³", "elastic_dipole_eV": {"HSE06": [8.1, 2.9, 2.2, 0.0, 0.0, 2.4], "DD-r²SCAN": [8.0, 2.6, 2.5, 0.0, 0.0, 2.5], "r²SCAN": [8.4, 2.9, 2.9, 0.0, 0.0, 2.5]}, "relaxation_volume_Å3": {"HSE06": 3.3, "DD-r²SCAN": 2.8, "r²SCAN": 3.5}, "relaxation_volume_with_the_Fermi_level_at_the_conduction_band_Å3": {"HSE06": 20.2, "DD-r²SCAN": 19.5, "r²SCAN": 19.9}, "slopes_of_the_formation_energy": {"meV_per_%_of_biaxial_strain": {"(0 0 1)": {"HSE06": -96, "DD-r²SCAN": -91, "r²SCAN": -95}}, "meV_per_%_of_strain_under_uniaxial_stress": {"[1 0 0]": {"HSE06": -64, "DD-r²SCAN": -64, "r²SCAN": -65}, "[0 1 0]": {"HSE06": 11, "DD-r²SCAN": 16, "r²SCAN": 15}}}}, {"charge": 0, "net_spin_μB": 0, "structure_in_HSE06": {"point_group_within_0.1_Å": "1", "in_words": "One As has 5 O at 1.85 to 2.13 Å, and lies on a site of Ge, which in the perfect crystal has 6 neighbours at a mean 1.89 Å. One H lies between the sites, with 1 O at 0.97 Å. The host's other largest moves are O by 0.40 Å.", "nearest_atoms_Å": ["H 0.94 -0.06 0.89", "As -0.94 0.06 -0.89", "O 0.24 -0.73 0.96", "O -1.77 0.93 -2.29", "O -0.01 -0.81 -2.36", "O -2.34 -1.35 -0.79", "O 0.53 1.53 -0.77", "O -1.81 0.98 0.82"]}, "Bader_charges_and_volumes_in_HSE06": "As +1.99 e and 9.7 Å³; H +0.63 e and 1.2 Å³", "elastic_dipole_eV": {"HSE06": [16.4, 20.9, 24.6, 1.8, 0.4, -0.1], "DD-r²SCAN": [17.8, 22.5, 26.1, 2.0, 0.8, 0.2], "r²SCAN": [16.1, 21.0, 24.5, 1.7, 0.4, -0.3]}, "relaxation_volume_Å3": {"HSE06": 12.8, "DD-r²SCAN": 12.4, "r²SCAN": 13.0}, "slopes_of_the_formation_energy": {"meV_per_%_of_biaxial_strain": {"(0 0 1)": {"HSE06": -223, "DD-r²SCAN": -243, "r²SCAN": -221}}, "meV_per_%_of_strain_under_uniaxial_stress": {"[1 0 0]": {"HSE06": -29, "DD-r²SCAN": -30, "r²SCAN": -22}, "[0 1 0]": {"HSE06": -94, "DD-r²SCAN": -98, "r²SCAN": -95}}}}], "levels": [{"transition": "(+2/0)", "above_the_valence_band_eV": {"HSE06": 3.06, "DD-r²SCAN": 3.91, "r²SCAN": 2.08}, "growth_of_its_distance_from_the_valence_band_meV_per_GPa": {"HSE06": 30, "DD-r²SCAN": 30, "r²SCAN": 30}, "growth_of_its_distance_from_the_conduction_band_meV_per_GPa": {"HSE06": 23, "DD-r²SCAN": 22, "r²SCAN": 22}}], "agreement_of_the_methods": "Each of the defect's volumes and slopes has 3 methods. Of the 11 that aren't close to zero, they agree on every sign, and their range is a median 6% of the largest size. They agree on the order of the charges' volumes.", "series_in_HSE06": {"hydrostatic_pressure": {"volume_change_%": [-1.5, 0.0, 1.5], "pressure_GPa": [3.84, 0.0, -3.49], "band_gap_eV": [4.052, 3.854, 3.665], "charge_+2": {"change_in_formation_energy_meV": [74, 0, -79], "the_same_at_the_conduction_band_meV": [470, 0, -456], "mean_distance_from_As_to_its_6_nearest_O_Å": [1.827, 1.834, 1.842], "mean_distance_from_H_to_its_1_nearest_O_Å": [0.981, 0.98, 0.979]}, "charge_0": {"change_in_formation_energy_meV": [296, 0, -289], "mean_distance_from_As_to_its_3_nearest_O_Å": [1.923, 1.928, 1.933], "mean_distance_from_H_to_its_1_nearest_O_Å": [0.975, 0.975, 0.974]}, "(+2/0)_above_the_valence_band_eV": [3.168, 3.056, 2.951]}, "biaxial_strain_on_(0 0 1)": {"strain_%": [-2.0, -1.0, 0.0, 1.0, 2.0], "stress_GPa": [-8.97, -4.23, 0.0, 3.73, 6.98], "volume_change_per_unit_strain": 1.39, "band_gap_eV": [4.126, 3.977, 3.854, 3.756, 3.685], "rise_of_the_valence_top_beyond_its_mean_slope_meV": [-15, -4, 0, -4, -15], "charge_+2": {"change_in_formation_energy_meV": [145, 84, 0, -110, -248], "the_same_at_the_conduction_band_meV": [690, 331, 0, -305, -585], "mean_distance_from_As_to_its_6_nearest_O_Å": [1.824, 1.829, 1.834, 1.84, 1.845], "mean_distance_from_H_to_its_1_nearest_O_Å": [0.982, 0.982, 0.98, 0.979, 0.978]}, "charge_0": {"change_in_formation_energy_meV": [478, 232, 0, -214, -410], "mean_distance_from_As_to_its_3_nearest_O_Å": [1.916, 1.922, 1.928, 1.934, 1.94], "mean_distance_from_H_to_its_1_nearest_O_Å": [0.976, 0.975, 0.975, 0.974, 0.973]}, "(+2/0)_above_the_valence_band_eV": [3.223, 3.13, 3.056, 3.004, 2.975]}, "uniaxial_stress_along_[1 0 0]_unless_another_is_named": {"strain_%": [-1.0, 0.0, 1.0], "stress_GPa": [-2.19, 0.0, 2.19], "volume_change_per_unit_strain": 0.38, "band_gap_eV": [3.891, 3.854, 3.829], "rise_of_the_valence_top_beyond_its_mean_slope_meV": [-7, 0, -6], "charge_+2": {"direction": ["[0 1 0]", null, "[1 0 0]"], "change_in_formation_energy_meV": [-27, 0, -78], "the_same_at_the_conduction_band_meV": [48, 0, -127], "mean_distance_from_As_to_its_6_nearest_O_Å": [1.833, 1.834, 1.836], "mean_distance_from_H_to_its_1_nearest_O_Å": [0.983, 0.98, 0.982]}, "charge_0": {"direction": ["[1 0 0]", null, "[0 1 0]"], "change_in_formation_energy_meV": [26, 0, -95], "mean_distance_from_As_to_its_3_nearest_O_Å": [1.929, 1.928, 1.932], "mean_distance_from_H_to_its_1_nearest_O_Å": [0.977, 0.975, 0.976]}, "(+2/0)_above_the_valence_band_eV": [3.083, 3.056, 3.048]}}, "run_times": ["HSE06 relaxation and search for lower states of the perfect supercell, in the DFT code (144 atoms): 21 s on one H200.", "HSE06 relaxation and search for lower states, in the DFT code, 2 runs (145 atoms): 25 to 28 s each on one H200.", "HSE06 relaxations and searches for lower states under strain of the perfect supercell, in the DFT code, 3 runs (144 atoms): 35 to 42 s each on one H200.", "HSE06 relaxations and searches for lower states under strain of the perfect supercell, in the DFT code (144 atoms): 75 s on one H100.", "HSE06 relaxations and searches for lower states under strain, in the DFT code (145 atoms): 151 s on one H100.", "HSE06 relaxations and searches for lower states under strain, in the DFT code (145 atoms): 164 s on one H200.", "DD-r²SCAN relaxation and search for lower states of the perfect supercell, in the DFT code (144 atoms): 28 s on one H200.", "DD-r²SCAN relaxation and search for lower states, in the DFT code, 2 runs (145 atoms): 31 to 35 s each on one H200.", "r²SCAN relaxation and search for lower states of the perfect supercell, in the DFT code (144 atoms): 155 s on 8 vCPUs (Intel Xeon).", "r²SCAN relaxation and search for lower states, in the DFT code, 2 runs (145 atoms): 94 to 165 s each on 8 vCPUs (AMD EPYC, Intel Xeon)."]}